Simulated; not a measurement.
{"material": "I-42d ZnCN₂(110) on R-3m NaErS₂(0001)", "family": "junctions of semiconductors and insulators", "design": {"substrate": "NaErS2", "film": "ZnCN2", "fit": 1}, "method": "One abrupt interface between two stoichiometric slabs in vacuum, at 0 K, with the film strained to the substrate. Indices are on the axes of each space group's standard setting. Each crystal was relaxed beforehand in r²SCAN+rVV10 in VASP. The learned potential PET-MAD ranked its faces and endings, and with D3 chose the arrangement, and but for magnetic metals and some other magnets set the film's thinning and inner displacements and each slab's far face, which DFT holds as they are. r²SCAN+rVV10 in our DFT code (PAW, 480 eV, dipole correction) relaxed up to 6 Å on each side of the interface, and the same atoms of each slab alone, for up to three pairs of endings. The values are those of the pair with the highest work of separation less the cost of its two cuts, which is the potential's less what the bare slabs gain in DFT. Band edges are those of the unstrained bulk crystals in HSE06, plus any spin–orbit shift from r²SCAN in VASP, lined up by the atoms' potentials in each slab's middle, and followed to the interface along any field there.", "check_against_measurements": {"summary": "The valence offsets were compared with published measurements on 103 pairs, whatever face was measured, and the conduction offsets on 40, many of them derived from measured gaps. They were 0.91 and 0.93 eV off (root mean square). Half of the valence offsets were within 0.38 eV, but 19 missed by over 1 eV, and the worst by 3.9 eV. Sorted afterwards, those with a face that is said to be made neutral by a partly filled plane, or with a warning of a field, did no better than predicting no change, and those with a gap of over 6 eV were about 1.2 eV off. The work and the dipole are unchecked. About a fifth of the library was added after this comparison: most of its magnets, ordered alloys and semimetals, every crystal of over 24 atoms, and those with Pr, Nd or a noble gas.", "properties": {"valence offset": {"bar": "missed, with a mean error in a change of 0.92 eV, against a bar of 0.35 and 1.76 for predicting no change", "least_change_taken_as_resolved": "0.95 eV"}, "conduction offset": {"bar": "missed, with a mean error in a change of 0.70 eV, against a bar of 0.35 and 1.42 for predicting no change", "least_change_taken_as_resolved": "0.95 eV"}}}, "known_limit": "Where our DFT code holds a lanthanide's 4f shell in the core, it uses pslibrary's PAW files with an added f projector. That projector was set by agreement with VASP, so a repeat in VASP isn't wholly independent. Our DFT code often warns that a k-mesh, which is shifted off Γ, lacks the crystal's symmetry. For 107 bulk crystals with that warning, the HSE06 gaps were within 0.1 eV of VASP's. Its effect on the slabs is untested.", "warnings": ["The 4f electrons of Er are held in the core, as for a trivalent atom, by pslibrary's PAW files with an added f projector that was set by agreement with VASP.", "Nothing tests how far the two crystals would react in time, or whether this interface could be grown. Other faces, endings or oxygen contents can give very different values."], "caution": "Some of these results are doubtful; see the notes after them.", "substrate": {"formula": "NaErS2", "space_group": "R-3m", "lattice_lengths_A": [3.914, 3.914, 19.637], "face": "(0001)", "cells_in_the_ending": 2, "outer_planes_before_relaxing": "Na, S₂ at 1.8 Å", "on_the_relaxed_bare_face": "each element's outermost atom lies at a depth of 0.0 Å for Na, 1.4 Å for S and 2.9 Å for Er", "hse06_gap_eV": 3.14, "r2scan_rvv10_gap_without_spin_orbit_coupling_eV": 2.64, "spin_orbit_coupling_included": true, "bare_ionisation_energy_eV": 3.63, "bare_electron_affinity_eV": 0.5}, "film": {"formula": "ZnCN2", "space_group": "I-42d", "lattice_lengths_A": [8.693, 8.693, 5.449], "face": "(110)", "cells_in_the_ending": 1, "outer_planes_before_relaxing": "N, ZnC at 0.5 Å, N₂ at 0.8 Å, ZnC at 1.1 Å", "on_the_relaxed_bare_face": "each element's outermost atom lies at a depth of 0.0 Å for N, 0.2 Å for C and 0.7 Å for Zn", "note": "The lattice lengths are the unstrained crystal's, and the bare levels the strained film's.", "hse06_gap_eV": 4.92, "r2scan_rvv10_gap_without_spin_orbit_coupling_eV": 3.79, "spin_orbit_coupling_included": true, "bare_ionisation_energy_eV": 7.27, "bare_electron_affinity_eV": 2.35}, "fit": "3 cells of ZnCN₂(110) on 8 of NaErS₂(0001), with [1-1-1] along [1-100], in 106.1 Å² and 240 atoms; the film is strained by +4.8% and +0.8% in the plane and −5.0% along its normal", "values": {"valence_offset_eV": -1.88, "conduction_offset_eV": -0.1, "work_of_separation_J_per_m2": 0.41, "shortest_distance_across_A": 2.38, "interface_dipole_eV": 1.76, "alignment": "between types I and II, as the two conduction edges are nearly level"}, "standard_errors": {}, "definitions": {"valence_offset_eV": "The film's valence edge less the substrate's.", "conduction_offset_eV": "The film's conduction edge less the substrate's.", "work_of_separation_J_per_m2": "The energy to part the interface into two relaxed slabs, with the film still strained.", "shortest_distance_across_A": "The shortest distance between an atom of the substrate and one of the film.", "interface_dipole_eV": "How far joining raises the film's levels against the substrate's, from where a common vacuum level puts them."}, "search": ["the learned potential PET-MAD, with D3's dispersion, relaxed 32 placings, and has a work of separation of 0.53 J/m² for this one", "NaErS₂(0001) is made neutral by a partly filled outer plane, and ends, before relaxing and in 2 cells of its face, in Na, S₂ at 1.8 Å", "ZnCN₂ ends, before relaxing and in one cell of its face, in N, ZnC at 0.5 Å, N₂ at 0.8 Å, ZnC at 1.1 Å", "the potential has no spin, and was given Y in place of Er"], "other_endings": [], "bonding": "shortest distance across 2.38 Å (Zn–S, the film's atom first); contacts within 1.17 times their covalent radii and 0.7 Å of both atoms' shortest: Zn–S 0.9 per nm² at 2.38 Å, C–Na 1.9 per nm² at 2.39–2.75 Å, N–Na 7.5 per nm² at 2.48–2.77 Å, Zn–Na 3.8 per nm² at 2.85–3.32 Å", "structure": {"cell_A": [[-5.871, -3.39, 0.0], [7.828, -13.558, 0.0], [0.0, 0.0, 50.4]], "symbols": "Na S S Er Er S S Na Na S S Er Er S S Na Na S S Er Er S S Na Na S S Er Er S S Na Na S S Er Er S S Na Na S S Er Er S S Na Na S S Er Er S S Na Na S S Er Er S S Na Na S S Er Er S S Na Na S S Er Er S S Na Na S S Er Er S S Na Na S S Er Er S S Na N C Zn N N Zn C N N C Zn N N Zn C N N C Zn N N Zn C N N C Zn N N Zn C N N C Zn N N Zn C N N C Zn N N Zn C N N C Zn N N Zn C N N C Zn N N Zn C N N C Zn N N Zn C N N C Zn N N Zn C N N C Zn N N Zn C N N C Zn N N Zn C N N C Zn N N Zn C N N C Zn N N Zn C N N C Zn N N Zn C N N C Zn N N Zn C N N C Zn N N Zn C N N C Zn N N Zn C N", "substrate_atoms": 96, "positions_from_the_learned_potential_A": [[1.93, -10.18, 7.02], [0.0, -11.3, 8.44], [1.95, -7.91, 8.39], [3.93, -9.03, 9.92], [-0.02, -9.05, 9.97], [1.97, -10.16, 11.48], [3.89, -6.79, 11.48], [1.96, -7.91, 13.26], [0.0, -11.3, 13.26], [0.0, -9.04, 15.03], [3.91, -9.04, 15.03], [3.91, -6.78, 16.53], [1.96, -10.17, 16.53], [1.96, -7.91, 18.03], [0.0, -11.3, 18.03], [3.91, -9.04, 19.8], [0.0, -9.04, 19.8], [1.94, -10.17, 21.53], [-1.95, -10.16, 21.54], [-0.03, -11.3, 23.11], [1.97, -7.9, 23.08], [3.9, -9.06, 24.58], [0.01, -9.04, 24.64], [1.98, -10.24, 26.14], [-0.03, -6.79, 7.02], [-1.96, -7.91, 8.44], [-0.01, -4.52, 8.39], [1.97, -5.64, 9.92], [-1.98, -5.66, 9.97], [0.02, -6.77, 11.48], [1.94, -3.4, 11.48], [0.0, -4.52, 13.26], [-1.96, -7.91, 13.26], [-1.96, -5.65, 15.03], [1.96, -5.65, 15.03], [1.96, -3.39, 16.53], [0.0, -6.78, 16.53], [0.0, -4.52, 18.03], [-1.96, -7.91, 18.03], [1.96, -5.65, 19.8], [-1.96, -5.65, 19.8], [-0.02, -6.79, 21.54], [-3.9, -6.76, 21.55], [-1.97, -7.92, 23.13], [0.01, -4.51, 23.08], [1.95, -5.64, 24.54], [-1.93, -5.65, 24.64], [0.11, -6.76, 26.15], [-1.98, -3.41, 7.02], [-3.91, -4.52, 8.44], [5.86, -14.69, 8.39], [0.01, -2.25, 9.92], [3.89, -15.83, 9.97], [-1.94, -3.38, 11.48], [7.81, -13.57, 11.48], [-1.96, -1.13, 13.26], [-3.91, -4.52, 13.26], [-3.91, -2.26, 15.03], [0.0, -2.26, 15.03], [0.0, -0.0, 16.53], [-1.96, -3.39, 16.53], [-1.96, -1.13, 18.03], [-3.91, -4.52, 18.03], [0.0, -2.26, 19.8], [-3.91, -2.26, 19.8], [-1.99, -3.4, 21.55], [-5.85, -3.4, 21.54], [-3.93, -4.55, 23.16], [-1.93, -1.13, 23.08], [-0.04, -2.28, 24.6], [3.91, -15.79, 24.59], [-2.07, -3.39, 26.18], [3.89, -13.57, 7.02], [1.96, -14.69, 8.44], [3.91, -11.3, 8.39], [5.88, -12.42, 9.92], [1.93, -12.44, 9.97], [3.93, -13.55, 11.48], [5.85, -10.18, 11.48], [3.91, -11.3, 13.26], [1.96, -14.69, 13.26], [1.96, -12.43, 15.03], [5.87, -12.43, 15.03], [5.87, -10.17, 16.53], [3.91, -13.56, 16.53], [3.91, -11.3, 18.03], [1.96, -14.69, 18.03], [5.87, -12.43, 19.8], [1.96, -12.43, 19.8], [3.92, -13.56, 21.53], [0.01, -13.55, 21.52], [1.94, -14.7, 23.08], [3.93, -11.28, 23.06], [5.89, -12.4, 24.6], [1.95, -12.43, 24.54], [3.95, -13.5, 25.98], [-0.63, -6.63, 43.38], [-0.17, -7.71, 43.16], [2.24, -8.77, 42.57], [0.34, -8.84, 42.95], [3.25, -7.08, 42.79], [-1.21, -4.93, 42.71], [2.8, -5.96, 42.54], [2.43, -4.85, 42.19], [-0.9, -5.18, 40.62], [-1.01, -6.34, 40.28], [3.38, -10.24, 40.19], [-1.19, -7.53, 39.99], [2.08, -8.64, 40.11], [0.06, -9.07, 39.78], [2.27, -7.48, 39.72], [2.38, -6.34, 39.31], [-0.68, -3.72, 37.78], [-0.37, -4.85, 37.43], [2.08, -6.06, 37.31], [0.02, -5.98, 37.12], [3.62, -9.93, 37.05], [-0.85, -7.76, 36.88], [3.22, -8.8, 36.76], [2.88, -7.67, 36.42], [-0.55, -8.0, 34.87], [-1.33, -3.52, 34.52], [3.0, -7.39, 34.41], [-1.53, -4.69, 34.22], [1.74, -5.82, 34.12], [-0.26, -6.25, 33.95], [1.93, -4.65, 33.82], [2.72, -9.13, 33.47], [-0.46, -6.59, 31.92], [-0.06, -7.65, 31.48], [2.45, -8.82, 31.52], [0.41, -8.73, 31.06], [3.34, -7.05, 31.21], [-1.2, -4.92, 31.12], [2.9, -5.93, 30.93], [2.52, -4.82, 30.59], [-0.83, -5.11, 29.1], [-0.91, -6.26, 28.73], [3.46, -10.14, 28.69], [-1.06, -7.44, 28.4], [2.13, -8.74, 28.21], [0.26, -8.9, 28.84], [2.35, -7.5, 28.06], [2.45, -6.33, 27.89], [0.03, -12.27, 43.38], [0.48, -13.35, 43.16], [2.89, -14.42, 42.57], [0.99, -14.49, 42.95], [3.9, -12.73, 42.79], [-0.56, -10.58, 42.71], [3.46, -11.61, 42.54], [3.08, -10.5, 42.19], [-0.24, -10.83, 40.62], [-0.35, -11.99, 40.28], [-3.8, -2.33, 40.19], [5.33, -9.79, 39.99], [2.73, -14.29, 40.11], [0.72, -14.72, 39.78], [2.92, -13.13, 39.72], [3.03, -11.99, 39.31], [-0.03, -9.37, 37.78], [0.28, -10.5, 37.43], [2.73, -11.71, 37.31], [0.68, -11.63, 37.12], [4.27, -15.58, 37.05], [5.67, -10.02, 36.88], [3.87, -14.45, 36.76], [3.53, -13.32, 36.42], [0.11, -13.65, 34.87], [-0.68, -9.17, 34.52], [3.65, -13.04, 34.41], [-0.88, -10.34, 34.22], [2.39, -11.47, 34.12], [0.4, -11.9, 33.95], [2.58, -10.3, 33.82], [3.37, -14.78, 33.47], [0.19, -12.23, 31.93], [0.6, -13.32, 31.55], [3.1, -14.48, 31.51], [1.07, -14.41, 31.22], [4.01, -12.71, 31.22], [-0.55, -10.62, 31.08], [3.55, -11.59, 30.98], [3.16, -10.48, 30.67], [-0.17, -10.81, 29.05], [-0.25, -11.97, 28.68], [-3.82, -2.29, 28.62], [5.44, -9.76, 28.4], [2.78, -14.3, 28.26], [0.84, -14.63, 28.37], [2.96, -13.06, 28.16], [3.11, -11.9, 27.92], [-1.28, -0.98, 43.38], [-0.82, -2.06, 43.16], [1.58, -3.12, 42.57], [-0.31, -3.19, 42.95], [-3.28, -4.82, 42.79], [5.96, -12.83, 42.71], [-3.72, -3.7, 42.54], [-4.09, -2.59, 42.19], [6.28, -13.09, 40.62], [6.17, -14.25, 40.28], [-3.14, -7.98, 40.19], [-1.85, -1.88, 39.99], [1.43, -2.99, 40.11], [-0.59, -3.42, 39.78], [-4.26, -5.22, 39.72], [-4.14, -4.08, 39.31], [6.49, -11.63, 37.78], [6.81, -12.76, 37.43], [-4.45, -3.8, 37.31], [7.2, -13.89, 37.12], [-2.9, -7.67, 37.05], [-1.5, -2.12, 36.88], [-3.31, -6.54, 36.76], [-3.64, -5.41, 36.42], [-1.2, -2.35, 34.87], [5.85, -11.43, 34.52], [-3.53, -5.13, 34.41], [5.65, -12.6, 34.22], [-4.79, -3.56, 34.12], [-0.91, -0.6, 33.95], [3.23, -15.94, 33.82], [-3.8, -6.87, 33.47], [-1.1, -0.92, 31.89], [-0.69, -1.98, 31.49], [1.83, -3.2, 31.49], [-0.23, -3.07, 31.08], [-3.18, -4.78, 31.26], [6.01, -12.8, 31.03], [-3.64, -3.68, 30.97], [-4.05, -2.58, 30.62], [6.3, -13.04, 28.97], [6.24, -14.21, 28.63], [-3.1, -7.92, 28.5], [-1.74, -1.85, 28.38], [1.54, -2.99, 28.31], [-0.3, -3.19, 28.89], [-4.05, -5.18, 28.05], [-3.8, -4.04, 27.8]], "relaxed_positions_A": [[1.93, -10.18, 7.02], [0.0, -11.3, 8.44], [1.95, -7.91, 8.39], [3.93, -9.03, 9.92], [-0.02, -9.05, 9.97], [1.97, -10.16, 11.48], [3.89, -6.79, 11.48], [1.96, -7.91, 13.26], [0.0, -11.3, 13.26], [0.0, -9.04, 15.03], [3.91, -9.04, 15.03], [3.91, -6.78, 16.53], [1.96, -10.17, 16.53], [1.96, -7.91, 18.03], [0.0, -11.3, 18.03], [3.91, -9.04, 19.8], [0.0, -9.04, 19.8], [1.98, -10.15, 21.62], [-1.91, -10.14, 21.59], [-0.01, -11.26, 23.14], [2.0, -7.85, 23.1], [3.93, -8.98, 24.6], [0.03, -9.0, 24.66], [2.0, -10.23, 26.04], [-0.03, -6.79, 7.02], [-1.96, -7.91, 8.44], [-0.01, -4.52, 8.39], [1.97, -5.64, 9.92], [-1.98, -5.66, 9.97], [0.02, -6.77, 11.48], [1.94, -3.4, 11.48], [0.0, -4.52, 13.26], [-1.96, -7.91, 13.26], [-1.96, -5.65, 15.03], [1.96, -5.65, 15.03], [1.96, -3.39, 16.53], [0.0, -6.78, 16.53], [0.0, -4.52, 18.03], [-1.96, -7.91, 18.03], [1.96, -5.65, 19.8], [-1.96, -5.65, 19.8], [0.01, -6.76, 21.58], [-3.88, -6.72, 21.6], [-1.94, -7.88, 23.12], [0.04, -4.49, 23.09], [1.99, -5.59, 24.52], [-1.9, -5.64, 24.62], [0.18, -6.67, 26.09], [-1.98, -3.41, 7.02], [-3.91, -4.52, 8.44], [5.86, -14.69, 8.39], [0.01, -2.25, 9.92], [3.89, -15.83, 9.97], [-1.94, -3.38, 11.48], [7.81, -13.57, 11.48], [-1.96, -1.13, 13.26], [-3.91, -4.52, 13.26], [-3.91, -2.26, 15.03], [0.0, -2.26, 15.03], [0.0, 0.0, 16.53], [-1.96, -3.39, 16.53], [-1.96, -1.13, 18.03], [-3.91, -4.52, 18.03], [0.0, -2.26, 19.8], [-3.91, -2.26, 19.8], [-1.97, -3.35, 21.62], [-5.86, -3.34, 21.67], [-3.91, -4.53, 23.18], [-1.88, -1.17, 23.14], [0.01, -2.27, 24.63], [3.95, -15.77, 24.6], [-2.07, -3.42, 26.13], [3.89, -13.57, 7.02], [1.96, -14.69, 8.44], [3.91, -11.3, 8.39], [5.88, -12.42, 9.92], [1.93, -12.44, 9.97], [3.93, -13.55, 11.48], [5.85, -10.18, 11.48], [3.91, -11.3, 13.26], [1.96, -14.69, 13.26], [1.96, -12.43, 15.03], [5.87, -12.43, 15.03], [5.87, -10.17, 16.53], [3.91, -13.56, 16.53], [3.91, -11.3, 18.03], [1.96, -14.69, 18.03], [5.87, -12.43, 19.8], [1.96, -12.43, 19.8], [4.0, -13.5, 21.7], [0.04, -13.55, 21.64], [2.02, -14.63, 23.13], [3.94, -11.19, 23.14], [6.02, -12.2, 24.97], [1.99, -12.4, 24.56], [3.98, -13.51, 25.97], [-0.65, -6.63, 43.18], [-0.2, -7.71, 42.97], [2.21, -8.77, 42.37], [0.31, -8.84, 42.76], [3.22, -7.08, 42.6], [-1.24, -4.93, 42.51], [2.77, -5.96, 42.34], [2.4, -4.86, 41.99], [-0.93, -5.18, 40.43], [-1.03, -6.34, 40.09], [3.35, -10.24, 39.99], [-1.22, -7.53, 39.8], [2.05, -8.65, 39.91], [0.03, -9.08, 39.59], [2.24, -7.49, 39.53], [2.35, -6.35, 39.12], [-0.71, -3.72, 37.58], [-0.4, -4.85, 37.23], [2.05, -6.06, 37.11], [-0.01, -5.98, 36.93], [3.59, -9.94, 36.85], [-0.88, -7.77, 36.68], [3.19, -8.81, 36.57], [2.85, -7.68, 36.23], [-0.58, -8.0, 34.68], [-1.36, -3.52, 34.32], [2.97, -7.39, 34.21], [-1.56, -4.7, 34.02], [1.71, -5.83, 33.93], [-0.29, -6.25, 33.76], [1.9, -4.65, 33.62], [2.69, -9.13, 33.27], [-0.5, -6.62, 31.76], [-0.09, -7.7, 31.36], [2.43, -8.84, 31.28], [0.38, -8.79, 31.0], [3.35, -7.08, 31.04], [-1.22, -4.96, 30.94], [2.89, -5.96, 30.78], [2.5, -4.85, 30.45], [-0.86, -5.21, 28.91], [-0.96, -6.37, 28.57], [3.43, -10.26, 28.51], [-1.14, -7.55, 28.24], [2.05, -8.84, 28.09], [0.1, -9.1, 28.33], [2.26, -7.6, 27.96], [2.34, -6.42, 27.8], [-0.0, -12.28, 43.18], [0.45, -13.36, 42.97], [2.86, -14.42, 42.37], [0.96, -14.49, 42.76], [3.87, -12.73, 42.6], [-0.59, -10.58, 42.51], [3.43, -11.61, 42.34], [3.06, -10.51, 41.99], [-0.27, -10.83, 40.43], [-0.38, -11.99, 40.09], [-3.83, -2.33, 39.99], [5.3, -9.79, 39.8], [2.7, -14.3, 39.91], [0.69, -14.73, 39.59], [2.89, -13.14, 39.53], [3.01, -12.0, 39.12], [-0.06, -9.37, 37.58], [0.26, -10.5, 37.23], [2.7, -11.71, 37.11], [0.65, -11.63, 36.93], [4.24, -15.59, 36.85], [5.64, -10.03, 36.68], [3.84, -14.46, 36.57], [3.5, -13.33, 36.23], [0.08, -13.65, 34.68], [-0.71, -9.17, 34.32], [3.62, -13.04, 34.21], [-0.91, -10.35, 34.02], [2.36, -11.48, 33.93], [0.37, -11.9, 33.76], [2.55, -10.3, 33.62], [3.34, -14.78, 33.27], [0.17, -12.24, 31.76], [0.59, -13.33, 31.39], [3.1, -14.47, 31.27], [1.08, -14.42, 31.1], [4.05, -12.74, 31.01], [-0.52, -10.65, 30.81], [3.6, -11.61, 30.82], [3.22, -10.49, 30.53], [-0.24, -10.95, 28.81], [-0.33, -12.1, 28.38], [-4.0, -2.33, 28.37], [5.37, -9.88, 28.05], [2.57, -14.44, 27.92], [0.67, -14.88, 27.19], [2.75, -13.2, 27.99], [2.92, -12.02, 27.88], [-1.31, -0.98, 43.18], [-0.85, -2.06, 42.97], [1.56, -3.12, 42.37], [-0.34, -3.19, 42.76], [-3.31, -4.82, 42.6], [5.93, -12.84, 42.51], [-3.75, -3.7, 42.34], [-4.12, -2.6, 41.99], [6.25, -13.09, 40.43], [6.14, -14.25, 40.09], [-3.17, -7.98, 39.99], [-1.88, -1.88, 39.8], [1.4, -3.0, 39.91], [-0.62, -3.43, 39.59], [-4.29, -5.23, 39.53], [-4.17, -4.09, 39.12], [6.46, -11.63, 37.58], [6.78, -12.76, 37.23], [-4.48, -3.8, 37.11], [7.17, -13.89, 36.93], [-2.93, -7.68, 36.85], [-1.53, -2.12, 36.68], [-3.33, -6.55, 36.57], [-3.67, -5.42, 36.23], [-1.23, -2.35, 34.68], [5.82, -11.43, 34.32], [-3.56, -5.13, 34.21], [5.62, -12.61, 34.02], [-4.82, -3.57, 33.93], [-0.94, -0.61, 33.76], [3.2, -15.95, 33.62], [-3.83, -6.87, 33.27], [-1.12, -0.9, 31.67], [-0.73, -1.99, 31.31], [1.8, -3.2, 31.26], [-0.27, -3.1, 30.95], [-3.2, -4.79, 31.08], [6.06, -12.77, 30.63], [-3.68, -3.69, 30.78], [-4.1, -2.6, 30.43], [6.25, -13.09, 28.62], [6.15, -14.29, 28.41], [-3.18, -8.0, 28.33], [-1.86, -1.95, 28.25], [1.47, -3.07, 28.21], [-0.41, -3.26, 28.69], [-4.13, -5.26, 27.93], [-3.9, -4.12, 27.66]], "largest_force_eV_per_A": 0.022}, "notes_on_the_results": {"warnings": ["NaErS₂'s bare levels, and so the dipole, are those of its partly filled plane, and may be far from a real surface's. So may the line-up, where the crystals hardly bond."]}, "run_times": ["structure search with the learned potential PET-MAD and D3 (240 atoms): 1,090 s on 16 vCPUs (AMD EPYC).", "r²SCAN+rVV10 potentials and edges of a bulk crystal in our DFT code, 2 runs (4 to 16 atoms): 5 to 10 s each on 16 vCPUs (AMD EPYC).", "HSE06 band edges of a bulk crystal in our DFT code (4 atoms): 14 s on 16 vCPUs (AMD EPYC).", "HSE06 band edges of a bulk crystal in our DFT code (16 atoms): 15 s on 16 vCPUs (AMD EPYC).", "r²SCAN+rVV10 relaxation of a slab in our DFT code, 3 runs (96 to 240 atoms): 170 to 2,524 s each on 16 vCPUs (AMD EPYC, Intel Xeon).", "r²SCAN+rVV10 single point of a slab in our DFT code, 3 runs (96 to 240 atoms): 73 to 636 s each on 16 vCPUs (AMD EPYC, Intel Xeon)."]}